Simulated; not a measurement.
{"formula": "ScRh2B3", "space_group": "Cmcm", "property": "orbital make-up of the electronic states", "method": {"name": "r²SCAN, with Löwdin's projections of the states", "program": "our DFT code", "known_error": "In our tests on 61 crystals, our DFT code and VASP agreed within 0.05 eV on a centre and 1 point on a share nine times in ten, but another choice of orbitals often changes a share by 10 to 60% of itself, and typically moves a centre by 0.1 eV, or by 0.3 for an early metal's d and 0.7 for a metal's p."}, "notes": ["Our DFT code projects the states on free atoms' orbitals, made orthogonal by Löwdin's method, and our own script averages over energy, so counts and shares are approximate.", "A shell's centre is the mean energy of the middle 80% of its filled states, over all its element's atoms, and its marks are the means around their 10% and 90% points. Its count includes its share of the bonds, so a formally empty shell has one too.", "Energies are from the Fermi level, and states are counted down to −12 eV, or −17 for Sc 3d and B 2p. A shell may have gaps between its marks, so its centre is a mean and needn't be a level. Weight in a distant band can pull a mark far out, and the centre too.", "Densities of states are of both spins, and are converged to about 5%, except beside narrow peaks and in dips. Those at the Fermi level are averaged over about 0.1 eV, so beside a steep edge they take in its tail.", "The rest of the states lies in shells that aren't named, such as most elements' outer s, or in no orbital, as between the atoms. Most metals' empty p shells aren't projected on, so their neighbours' counts and shares take in part of that weight.", "The d shell of Sc is wide enough to take in part of the neighbours' states, so its weight in the filled states and at the Fermi level can be too high."], "values": {"filled_shells": {"Sc 3d": {"electrons_per_atom": 1.7, "centre_eV": -3.21, "lower_mark_eV": -7.7, "upper_mark_eV": -0.8}, "Rh 4d": {"electrons_per_atom": 8.1, "centre_eV": -3.49, "lower_mark_eV": -6.4, "upper_mark_eV": -1.1}, "B 2p": {"electrons_per_atom": 2.5, "centre_eV": -4.73, "lower_mark_eV": -8.9, "upper_mark_eV": -1.3}}, "states_at_the_fermi_level_per_eV_per_atom": 0.27, "mean_states_per_eV_per_atom_in_ranges_from_the_fermi_level": {"−1.5 to 0 eV": 0.42, "−0.3 to 0 eV": 0.33, "0 to 0.3 eV": 0.22, "0 to 1.5 eV": 0.35}, "shares_at_the_fermi_level_percent": {"Rh 4d": 53, "B 2p": 25, "Sc 3d": 13, "the rest": 8}, "states_at_the_fermi_level_per_eV_per_atom_of_its_element": {"Sc 3d": 0.22, "Rh 4d": 0.43, "B 2p": 0.13}}, "structure": {"cell": {"a": 3.122, "b": 15.561, "c": 5.277}, "sites": [["Sc", "4c", 0, 0.3686, 0.25], ["Rh", "4a", 0, 0, 0], ["Rh", "4c", 0, 0.1506, 0.25], ["B", "4c", 0, 0.5565, 0.25], ["B", "8f", 0, 0.2441, 0.5824]], "relaxed_in": "r²SCAN", "starting_structure": "a guess, made by putting other elements into another crystal's structure, and relaxing or resizing it with learned potentials"}, "ground_state": {"method": "r²SCAN", "program": "our DFT code", "energy_above_hull_meV_per_atom": 15, "magnetic_order": "none"}, "notes_on_the_results": {"notes": ["Within 1.5 eV of the Fermi level the density of states, per eV and atom and averaged over about 0.1 eV, is highest (0.74) at the lower end of that range. Within 1.5 eV of the Fermi level it is lowest (0.16) at +0.35 eV."]}, "run_times": {"this_property": ["Our DFT code, r²SCAN single point with density of states (12 atoms, 1,008 k-points, 5,733-point k-mesh for the density of states): 33 s on 16 vCPUs (AMD EPYC)."]}}